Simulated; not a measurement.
{"material": "I4/mmm Sr₂ZnN₂(001) on P31c Si₃N₄(10-10)", "family": "junctions of semiconductors and insulators", "design": {"substrate": "Si3N4 P31c", "film": "Sr2ZnN2", "fit": 1}, "method": "One abrupt interface between two stoichiometric slabs in vacuum, at 0 K, with the film strained to the substrate. Indices are on the axes of each space group's standard setting. Each crystal was relaxed beforehand in r²SCAN+rVV10 in VASP. The learned potential PET-MAD ranked its faces and endings, and with D3 chose the arrangement, and but for magnetic metals and some other magnets set the film's thinning and inner displacements and each slab's far face, which DFT holds as they are. r²SCAN+rVV10 in our DFT code (PAW, 480 eV, dipole correction) relaxed up to 6 Å on each side of the interface, and the same atoms of each slab alone, for up to three pairs of endings. The values are those of the pair with the highest work of separation less the cost of its two cuts, which is the potential's less what the bare slabs gain in DFT. Band edges are those of the unstrained bulk crystals in HSE06, plus any spin–orbit shift from r²SCAN in VASP, lined up by the atoms' potentials in each slab's middle, and followed to the interface along any field there.", "check_against_measurements": {"summary": "The valence offsets were compared with published measurements on 103 pairs, whatever face was measured, and the conduction offsets on 40, many of them derived from measured gaps. They were 0.91 and 0.93 eV off (root mean square). Half of the valence offsets were within 0.38 eV, but 19 missed by over 1 eV, and the worst by 3.9 eV. Sorted afterwards, those with a face that is said to be made neutral by a partly filled plane, or with a warning of a field, did no better than predicting no change, and those with a gap of over 6 eV were about 1.2 eV off. The work and the dipole are unchecked. About a fifth of the library was added after this comparison: most of its magnets, ordered alloys and semimetals, every crystal of over 24 atoms, and those with Pr, Nd or a noble gas.", "properties": {"valence offset": {"bar": "missed, with a mean error in a change of 0.92 eV, against a bar of 0.35 and 1.76 for predicting no change", "least_change_taken_as_resolved": "0.95 eV"}, "conduction offset": {"bar": "missed, with a mean error in a change of 0.70 eV, against a bar of 0.35 and 1.42 for predicting no change", "least_change_taken_as_resolved": "0.95 eV"}}}, "known_limit": "Our DFT code often warns that a k-mesh, which is shifted off Γ, lacks the crystal's symmetry. For 107 bulk crystals with that warning, the HSE06 gaps were within 0.1 eV of VASP's. Its effect on the slabs is untested.", "warnings": ["Only those faces of Si₃N₄ that have small cells were tried, so it may have one of lower energy.", "Nothing tests how far the two crystals would react in time, or whether this interface could be grown. Other faces, endings or oxygen contents can give very different values."], "caution": "Some of these results are doubtful; see the notes after them.", "substrate": {"formula": "Si3N4", "space_group": "P31c", "lattice_lengths_A": [7.744, 7.744, 5.614], "face": "(10-10)", "cells_in_the_ending": 1, "outer_planes_before_relaxing": "Si, SiN at 0.7 Å, N₄ at 1.2 Å, Si at 1.7 Å (the cut goes through a plane of Si₂, and leaves it partly filled, with Si)", "on_the_relaxed_bare_face": "each element's outermost atom lies at a depth of 0.0 Å for Si and 0.1 Å for N", "hse06_gap_eV": 6.14, "r2scan_rvv10_gap_without_spin_orbit_coupling_eV": 5.31, "spin_orbit_coupling_included": false, "bare_ionisation_energy_eV": 6.66, "bare_electron_affinity_eV": 0.52}, "film": {"formula": "Sr2ZnN2", "space_group": "I4/mmm", "lattice_lengths_A": [3.841, 3.841, 12.784], "face": "(001)", "cells_in_the_ending": 1, "outer_planes_before_relaxing": "SrN, Zn at 2.0 Å", "on_the_relaxed_bare_face": "each element's outermost atom lies at a depth of 0.0 Å for Sr, 0.2 Å for N and 2.1 Å for Zn", "note": "The lattice lengths are the unstrained crystal's, and the bare levels the strained film's.", "hse06_gap_eV": 1.62, "r2scan_rvv10_gap_without_spin_orbit_coupling_eV": 1.08, "spin_orbit_coupling_included": true, "bare_ionisation_energy_eV": 2.12, "bare_electron_affinity_eV": 0.5}, "fit": "6 cells of Sr₂ZnN₂(001) on 2 of Si₃N₄(10-10), with [010] along [1-210], in 86.9 Å² and 288 atoms; the film is strained by +0.8% and −2.6% in the plane and +0.5% along its normal", "values": {"valence_offset_eV": 2.48, "conduction_offset_eV": -2.04, "work_of_separation_J_per_m2": 2.49, "shortest_distance_across_A": 1.64, "interface_dipole_eV": -2.06, "alignment": "straddling (type I), with the lower conduction edge in Sr₂ZnN₂ and the higher valence edge in Sr₂ZnN₂"}, "standard_errors": {}, "definitions": {"valence_offset_eV": "The film's valence edge less the substrate's.", "conduction_offset_eV": "The film's conduction edge less the substrate's.", "work_of_separation_J_per_m2": "The energy to part the interface into two relaxed slabs, with the film still strained.", "shortest_distance_across_A": "The shortest distance between an atom of the substrate and one of the film.", "interface_dipole_eV": "How far joining raises the film's levels against the substrate's, from where a common vacuum level puts them."}, "search": ["the learned potential PET-MAD, with D3's dispersion, relaxed 32 placings of 2 pairs of endings, and has a work of separation of 2.58 J/m² for this one", "Si₃N₄ ends, before relaxing and in one cell of its face, in Si, SiN at 0.7 Å, N₄ at 1.2 Å, Si at 1.7 Å (the cut goes through a plane of Si₂, and leaves it partly filled, with Si)", "Sr₂ZnN₂ ends, before relaxing and in one cell of its face, in SrN, Zn at 2.0 Å"], "other_endings": [], "bonding": "shortest distance across 1.64 Å (N–Si, the film's atom first); contacts within 1.17 times their covalent radii and 0.7 Å of both atoms' shortest: N–Si 2.3 per nm² at 1.64–1.66 Å, Sr–N 13.8 per nm² at 2.59–3.03 Å, Sr–Si 5.8 per nm² at 2.99–3.41 Å", "structure": {"cell_A": [[0.0, 7.744, 0.0], [-11.227, 0.0, 0.0], [0.0, 0.0, 57.6]], "symbols": "Si Si N N N N N Si Si Si Si N N N N N N Si Si Si Si N N N N N Si Si Si Si N N N N N Si Si Si Si N N N N N N Si Si Si Si N N N N N Si Si Si Si N N N N N Si Si Si Si N N N N N N Si Si Si Si N N N N N Si Si Si Si N N N N N Si Si Si Si N N N N N N Si Si Si Si N N N N N Si Si Si Si N N N N N Si Si Si Si N N N N N N Si Si Si Si N N N N N Si Si Si Si N N N N N Si Si Si Si N N N N N N Si Si Si Si N N N N N Si Si Sr N Zn N Sr Sr N Zn N Sr Sr N Zn N Sr Sr N Zn N Sr Sr N Zn N Sr Sr N Zn N Sr Sr N Zn N Sr Sr N Zn N Sr Sr N Zn N Sr Sr N Zn N Sr Sr N Zn N Sr Sr N Zn N Sr Sr N Zn N Sr Sr N Zn N Sr Sr N Zn N Sr Sr N Zn N Sr Sr N Zn N Sr Sr N Zn N Sr Sr N Zn N Sr Sr N Zn N Sr Sr N Zn N Sr Sr N Zn N Sr Sr N Zn N Sr Sr N Zn N Sr", "substrate_atoms": 168, "positions_from_the_learned_potential_A": [[-0.04, 0.75, 6.59], [-2.97, 2.34, 7.21], [-4.02, 1.05, 6.73], [-1.34, 1.63, 7.06], [-3.43, 3.83, 6.86], [-5.53, 6.88, 7.08], [-2.66, 6.31, 7.44], [-3.93, 7.31, 7.69], [-1.16, 6.42, 8.2], [-1.21, 1.58, 8.88], [-2.96, 4.72, 8.18], [-1.27, 4.86, 8.87], [-2.72, 2.3, 9.03], [-4.03, 7.73, 9.36], [-1.15, 7.7, 9.37], [-5.45, 2.43, 9.37], [-4.15, 4.97, 9.49], [-0.03, 4.11, 9.8], [-4.01, 1.61, 9.89], [-4.0, 6.41, 10.44], [-1.17, 7.4, 11.05], [-5.39, 6.51, 11.46], [-2.6, 6.5, 11.44], [-0.32, 3.87, 11.54], [-4.08, 1.69, 11.61], [-1.28, 1.16, 11.92], [-0.0, 2.3, 12.19], [-0.0, 5.22, 12.57], [-2.81, 1.35, 12.74], [-2.81, 6.17, 13.12], [-4.08, 5.03, 13.39], [-1.28, 5.56, 13.7], [-3.12, 7.74, 13.77], [-5.4, 2.66, 13.87], [-2.59, 2.63, 13.89], [-3.97, 3.56, 14.31], [-1.17, 2.56, 14.89], [-1.17, 5.5, 15.43], [-2.81, 0.22, 15.46], [-1.28, 1.03, 15.7], [-2.59, 6.32, 15.99], [-3.97, 3.87, 16.01], [-1.16, 3.87, 16.01], [-5.4, 6.32, 16.03], [-4.08, 1.03, 16.31], [-0.0, 0.22, 16.56], [-3.97, 5.5, 16.59], [-3.97, 2.56, 17.13], [-1.17, 3.56, 17.71], [-5.4, 2.63, 18.12], [-2.59, 2.66, 18.14], [-0.32, 0.0, 18.24], [-4.08, 5.56, 18.32], [-1.28, 5.03, 18.62], [-0.0, 6.17, 18.89], [-0.0, 1.35, 19.28], [-2.81, 5.22, 19.44], [-2.81, 2.3, 19.83], [-4.08, 1.16, 20.1], [-1.25, 1.72, 20.41], [-3.11, 3.89, 20.51], [-5.4, 6.5, 20.57], [-2.57, 6.5, 20.57], [-3.97, 7.4, 20.96], [-1.18, 6.42, 21.59], [-1.15, 1.63, 22.13], [-2.81, 4.12, 22.22], [-1.32, 4.99, 22.58], [-2.57, 2.46, 22.66], [-3.96, 7.72, 22.63], [-1.23, 7.74, 22.67], [-5.47, 2.36, 22.89], [-4.07, 4.89, 23.14], [-0.13, 4.71, 23.88], [-3.93, 1.6, 23.14], [-3.98, 6.48, 23.82], [-1.24, 7.36, 24.34], [-5.53, 6.34, 24.55], [-2.79, 6.87, 24.98], [-0.49, 3.74, 25.23], [-4.1, 1.67, 24.86], [-1.29, 1.03, 25.35], [-0.13, 2.18, 24.81], [-3.05, 0.73, 25.81], [-5.66, 0.75, 6.59], [-8.59, 2.34, 7.21], [-9.63, 1.05, 6.73], [-6.95, 1.63, 7.06], [-9.04, 3.83, 6.86], [-11.15, 6.88, 7.08], [-8.28, 6.31, 7.44], [-9.55, 7.31, 7.69], [-6.77, 6.42, 8.2], [-6.82, 1.58, 8.88], [-8.57, 4.72, 8.18], [-6.88, 4.86, 8.87], [-8.33, 2.3, 9.03], [-9.64, 7.73, 9.36], [-6.77, 7.7, 9.37], [-11.06, 2.43, 9.37], [-9.76, 4.97, 9.49], [-5.64, 4.11, 9.8], [-9.63, 1.61, 9.89], [-9.61, 6.41, 10.44], [-6.79, 7.4, 11.05], [-11.0, 6.51, 11.46], [-8.21, 6.5, 11.44], [-5.93, 3.87, 11.54], [-9.7, 1.69, 11.61], [-6.89, 1.16, 11.92], [-5.61, 2.3, 12.19], [-5.61, 5.22, 12.57], [-8.42, 1.35, 12.74], [-8.42, 6.17, 13.12], [-9.7, 5.03, 13.39], [-6.89, 5.56, 13.7], [-8.74, 7.74, 13.77], [-11.01, 2.66, 13.87], [-8.2, 2.63, 13.89], [-9.59, 3.56, 14.31], [-6.78, 2.56, 14.89], [-6.78, 5.5, 15.43], [-8.42, 0.22, 15.46], [-6.89, 1.03, 15.7], [-8.2, 6.32, 15.99], [-9.58, 3.87, 16.01], [-6.78, 3.87, 16.01], [-11.01, 6.32, 16.03], [-9.7, 1.03, 16.31], [-5.61, 0.22, 16.56], [-9.59, 5.5, 16.59], [-9.59, 2.56, 17.13], [-6.78, 3.56, 17.71], [-11.01, 2.63, 18.12], [-8.2, 2.66, 18.14], [-5.93, 0.0, 18.24], [-9.7, 5.56, 18.32], [-6.89, 5.03, 18.62], [-5.61, 6.17, 18.89], [-5.61, 1.35, 19.28], [-8.42, 5.22, 19.44], [-8.42, 2.3, 19.83], [-9.7, 1.16, 20.1], [-6.87, 1.73, 20.39], [-8.74, 3.89, 20.52], [-11.01, 6.51, 20.59], [-8.2, 6.51, 20.55], [-9.59, 7.41, 21.0], [-6.81, 6.43, 21.55], [-6.8, 1.66, 22.09], [-8.47, 4.11, 22.25], [-6.97, 4.99, 22.53], [-8.22, 2.45, 22.69], [-9.56, 7.69, 22.69], [-6.83, 0.02, 22.6], [-11.08, 2.27, 23.05], [-9.68, 4.87, 23.25], [-5.74, 4.72, 23.77], [-9.53, 1.55, 23.28], [-9.57, 6.47, 23.9], [-6.81, 7.39, 24.25], [-11.14, 6.34, 24.65], [-8.31, 6.87, 25.01], [-6.12, 3.81, 25.14], [-9.69, 1.56, 25.06], [-6.79, 1.09, 25.18], [-5.72, 2.3, 24.64], [-8.34, 0.74, 25.9], [-8.0, 0.85, 51.01], [-9.87, 6.66, 50.71], [-9.87, 6.66, 48.89], [-9.87, 6.66, 47.07], [-8.0, 0.85, 46.88], [-9.87, 6.66, 44.52], [-8.0, 0.85, 44.32], [-8.0, 0.85, 42.49], [-8.0, 0.85, 40.66], [-9.87, 6.66, 40.46], [-8.0, 0.85, 38.1], [-9.87, 6.66, 37.89], [-9.87, 6.66, 36.07], [-9.87, 6.66, 34.24], [-8.0, 0.85, 34.03], [-9.87, 6.66, 31.66], [-8.02, 0.85, 31.19], [-0.48, 4.88, 29.81], [-0.49, 5.28, 28.07], [-10.74, 7.38, 27.23], [-4.25, 0.85, 51.01], [-6.13, 6.66, 50.71], [-6.13, 6.66, 48.89], [-6.13, 6.66, 47.07], [-4.26, 0.85, 46.88], [-6.13, 6.66, 44.52], [-4.26, 0.85, 44.32], [-4.26, 0.85, 42.49], [-4.26, 0.85, 40.66], [-6.13, 6.66, 40.46], [-4.26, 0.85, 38.1], [-6.13, 6.66, 37.89], [-6.13, 6.66, 36.07], [-6.13, 6.66, 34.24], [-4.26, 0.85, 34.03], [-6.13, 6.66, 31.56], [-4.23, 0.85, 31.02], [-7.92, 4.56, 29.82], [-7.67, 4.08, 28.14], [-6.39, 5.7, 26.97], [-0.51, 0.85, 51.01], [-2.38, 6.66, 50.71], [-2.39, 6.66, 48.89], [-2.39, 6.66, 47.07], [-0.52, 0.85, 46.88], [-2.39, 6.66, 44.52], [-0.52, 0.85, 44.32], [-0.52, 0.85, 42.49], [-0.52, 0.85, 40.66], [-2.39, 6.66, 40.46], [-0.52, 0.85, 38.1], [-2.39, 6.66, 37.89], [-2.39, 6.66, 36.07], [-2.39, 6.66, 34.24], [-0.52, 0.85, 34.03], [-2.37, 6.64, 31.67], [-0.57, 0.78, 31.65], [-4.29, 4.56, 29.76], [-4.25, 4.29, 27.99], [-2.69, 6.02, 27.42], [-8.0, 4.72, 51.01], [-9.87, 2.78, 50.71], [-9.87, 2.79, 48.89], [-9.87, 2.78, 47.07], [-8.0, 4.72, 46.88], [-9.87, 2.78, 44.52], [-8.0, 4.72, 44.32], [-8.0, 4.72, 42.49], [-8.0, 4.72, 40.66], [-9.87, 2.78, 40.46], [-8.0, 4.72, 38.1], [-9.87, 2.78, 37.89], [-9.87, 2.78, 36.07], [-9.87, 2.78, 34.24], [-8.0, 4.72, 34.03], [-9.87, 2.81, 31.66], [-8.01, 4.77, 31.61], [-0.42, 1.13, 29.89], [-0.07, 1.81, 28.3], [-9.86, 3.56, 27.27], [-4.25, 4.72, 51.01], [-6.13, 2.78, 50.71], [-6.13, 2.79, 48.89], [-6.13, 2.78, 47.07], [-4.26, 4.72, 46.88], [-6.13, 2.78, 44.52], [-4.26, 4.72, 44.32], [-4.26, 4.72, 42.49], [-4.26, 4.72, 40.66], [-6.13, 2.78, 40.46], [-4.26, 4.72, 38.1], [-6.13, 2.78, 37.89], [-6.13, 2.78, 36.07], [-6.13, 2.78, 34.24], [-4.26, 4.72, 34.03], [-6.14, 2.75, 31.61], [-4.29, 4.72, 31.56], [-8.26, 0.83, 29.38], [-8.26, 0.6, 27.53], [-5.96, 2.46, 27.6], [-0.51, 4.72, 51.01], [-2.38, 2.78, 50.71], [-2.39, 2.79, 48.89], [-2.39, 2.78, 47.07], [-0.52, 4.72, 46.88], [-2.39, 2.78, 44.52], [-0.52, 4.72, 44.32], [-0.52, 4.72, 42.49], [-0.52, 4.72, 40.66], [-2.39, 2.78, 40.46], [-0.52, 4.72, 38.1], [-2.39, 2.78, 37.89], [-2.39, 2.78, 36.07], [-2.39, 2.78, 34.24], [-0.52, 4.72, 34.03], [-2.38, 2.8, 31.68], [-0.53, 4.68, 31.6], [-3.77, 0.79, 29.27], [-3.46, 0.71, 27.43], [-1.92, 3.04, 27.38]], "relaxed_positions_A": [[-0.04, 0.75, 6.59], [-2.97, 2.34, 7.21], [-4.02, 1.05, 6.73], [-1.34, 1.63, 7.06], [-3.43, 3.83, 6.86], [-5.53, 6.88, 7.08], [-2.66, 6.31, 7.44], [-3.93, 7.31, 7.69], [-1.16, 6.42, 8.2], [-1.21, 1.58, 8.88], [-2.96, 4.72, 8.18], [-1.27, 4.86, 8.87], [-2.72, 2.3, 9.03], [-4.03, 7.73, 9.36], [-1.15, 7.7, 9.37], [-5.45, 2.43, 9.37], [-4.15, 4.97, 9.49], [-0.03, 4.11, 9.8], [-4.01, 1.61, 9.89], [-4.0, 6.41, 10.44], [-1.17, 7.4, 11.05], [-5.39, 6.51, 11.46], [-2.6, 6.5, 11.44], [-0.32, 3.87, 11.54], [-4.08, 1.69, 11.61], [-1.28, 1.16, 11.92], [-0.0, 2.3, 12.19], [-0.0, 5.22, 12.57], [-2.81, 1.35, 12.74], [-2.81, 6.17, 13.12], [-4.08, 5.03, 13.39], [-1.28, 5.56, 13.7], [-3.12, 7.74, 13.77], [-5.4, 2.66, 13.87], [-2.59, 2.63, 13.89], [-3.97, 3.56, 14.31], [-1.17, 2.56, 14.89], [-1.17, 5.5, 15.43], [-2.81, 0.22, 15.46], [-1.28, 1.03, 15.7], [-2.59, 6.32, 15.99], [-3.97, 3.87, 16.01], [-1.16, 3.87, 16.01], [-5.4, 6.32, 16.03], [-4.08, 1.03, 16.31], [-0.0, 0.22, 16.56], [-3.97, 5.5, 16.59], [-3.97, 2.56, 17.13], [-1.17, 3.56, 17.71], [-5.4, 2.63, 18.12], [-2.59, 2.66, 18.14], [-0.32, 0.0, 18.24], [-4.08, 5.56, 18.32], [-1.28, 5.03, 18.62], [-0.0, 6.17, 18.89], [-0.0, 1.35, 19.28], [-2.81, 5.22, 19.44], [-2.81, 2.3, 19.83], [-4.08, 1.16, 20.1], [-1.25, 1.72, 20.41], [-3.1, 3.89, 20.51], [-5.4, 6.5, 20.57], [-2.58, 6.5, 20.57], [-3.97, 7.4, 20.97], [-1.18, 6.42, 21.6], [-1.16, 1.63, 22.14], [-2.82, 4.12, 22.23], [-1.33, 4.99, 22.6], [-2.58, 2.46, 22.65], [-3.96, 7.72, 22.63], [-1.23, 7.74, 22.68], [-5.47, 2.36, 22.9], [-4.07, 4.9, 23.14], [-0.13, 4.71, 23.9], [-3.94, 1.6, 23.15], [-3.98, 6.48, 23.83], [-1.24, 7.37, 24.36], [-5.53, 6.34, 24.56], [-2.79, 6.87, 24.99], [-0.5, 3.75, 25.25], [-4.1, 1.67, 24.87], [-1.3, 1.04, 25.36], [-0.14, 2.2, 24.82], [-3.06, 0.73, 25.83], [-5.66, 0.75, 6.59], [-8.59, 2.34, 7.21], [-9.63, 1.05, 6.73], [-6.95, 1.63, 7.06], [-9.04, 3.83, 6.86], [-11.15, 6.88, 7.08], [-8.28, 6.31, 7.44], [-9.55, 7.31, 7.69], [-6.77, 6.42, 8.2], [-6.82, 1.58, 8.88], [-8.57, 4.72, 8.18], [-6.88, 4.86, 8.87], [-8.33, 2.3, 9.03], [-9.64, 7.73, 9.36], [-6.77, 7.7, 9.37], [-11.06, 2.43, 9.37], [-9.76, 4.97, 9.49], [-5.64, 4.11, 9.8], [-9.63, 1.61, 9.89], [-9.61, 6.41, 10.44], [-6.79, 7.4, 11.05], [-11.0, 6.51, 11.46], [-8.21, 6.5, 11.44], [-5.93, 3.87, 11.54], [-9.7, 1.69, 11.61], [-6.89, 1.16, 11.92], [-5.61, 2.3, 12.19], [-5.61, 5.22, 12.57], [-8.42, 1.35, 12.74], [-8.42, 6.17, 13.12], [-9.7, 5.03, 13.39], [-6.89, 5.56, 13.7], [-8.74, 7.74, 13.77], [-11.01, 2.66, 13.87], [-8.2, 2.63, 13.89], [-9.59, 3.56, 14.31], [-6.78, 2.56, 14.89], [-6.78, 5.5, 15.43], [-8.42, 0.22, 15.46], [-6.89, 1.03, 15.7], [-8.2, 6.32, 15.99], [-9.58, 3.87, 16.01], [-6.78, 3.87, 16.01], [-11.01, 6.32, 16.03], [-9.7, 1.03, 16.31], [-5.61, 0.22, 16.56], [-9.59, 5.5, 16.59], [-9.59, 2.56, 17.13], [-6.78, 3.56, 17.71], [-11.01, 2.63, 18.12], [-8.2, 2.66, 18.14], [-5.93, 0.0, 18.24], [-9.7, 5.56, 18.32], [-6.89, 5.03, 18.62], [-5.61, 6.17, 18.89], [-5.61, 1.35, 19.28], [-8.42, 5.22, 19.44], [-8.42, 2.3, 19.83], [-9.7, 1.16, 20.1], [-6.87, 1.73, 20.39], [-8.73, 3.89, 20.52], [-11.02, 6.51, 20.59], [-8.21, 6.51, 20.55], [-9.59, 7.41, 21.0], [-6.81, 6.43, 21.56], [-6.8, 1.66, 22.1], [-8.47, 4.11, 22.25], [-6.97, 5.0, 22.54], [-8.22, 2.45, 22.69], [-9.56, 7.7, 22.69], [-6.83, 0.02, 22.6], [-11.08, 2.28, 23.06], [-9.69, 4.88, 23.24], [-5.74, 4.73, 23.78], [-9.54, 1.56, 23.29], [-9.57, 6.47, 23.91], [-6.81, 7.39, 24.27], [-11.14, 6.34, 24.66], [-8.31, 6.88, 25.02], [-6.11, 3.82, 25.16], [-9.69, 1.56, 25.06], [-6.79, 1.1, 25.19], [-5.71, 2.31, 24.66], [-8.33, 0.75, 25.91], [-8.01, 0.84, 51.05], [-9.88, 6.65, 50.75], [-9.88, 6.65, 48.93], [-9.88, 6.65, 47.11], [-8.02, 0.84, 46.92], [-9.88, 6.65, 44.57], [-8.01, 0.84, 44.36], [-8.01, 0.84, 42.53], [-8.01, 0.84, 40.71], [-9.88, 6.65, 40.5], [-8.01, 0.84, 38.14], [-9.88, 6.65, 37.94], [-9.88, 6.65, 36.11], [-9.88, 6.65, 34.28], [-8.01, 0.84, 34.08], [-9.88, 6.65, 31.72], [-8.04, 0.86, 31.22], [-0.48, 4.88, 29.84], [-0.46, 5.25, 28.09], [-10.69, 7.34, 27.27], [-4.26, 0.84, 51.05], [-6.14, 6.65, 50.75], [-6.14, 6.65, 48.93], [-6.14, 6.65, 47.11], [-4.27, 0.84, 46.92], [-6.14, 6.65, 44.57], [-4.27, 0.84, 44.36], [-4.27, 0.84, 42.53], [-4.27, 0.84, 40.71], [-6.14, 6.65, 40.5], [-4.27, 0.84, 38.14], [-6.14, 6.65, 37.94], [-6.14, 6.65, 36.11], [-6.14, 6.65, 34.28], [-4.27, 0.84, 34.08], [-6.14, 6.65, 31.6], [-4.24, 0.84, 31.04], [-7.93, 4.59, 29.85], [-7.68, 4.12, 28.16], [-6.35, 5.74, 27.03], [-0.52, 0.84, 51.05], [-2.4, 6.65, 50.75], [-2.4, 6.65, 48.93], [-2.4, 6.65, 47.11], [-0.53, 0.84, 46.92], [-2.4, 6.65, 44.57], [-0.53, 0.84, 44.36], [-0.53, 0.84, 42.53], [-0.53, 0.84, 40.71], [-2.4, 6.65, 40.5], [-0.53, 0.84, 38.14], [-2.4, 6.65, 37.94], [-2.4, 6.65, 36.11], [-2.4, 6.65, 34.28], [-0.53, 0.84, 34.08], [-2.38, 6.63, 31.72], [-0.58, 0.78, 31.69], [-4.29, 4.56, 29.78], [-4.23, 4.31, 28.0], [-2.65, 6.01, 27.43], [-8.01, 4.72, 51.05], [-9.88, 2.78, 50.75], [-9.88, 2.78, 48.93], [-9.88, 2.78, 47.11], [-8.02, 4.71, 46.92], [-9.88, 2.78, 44.57], [-8.01, 4.71, 44.36], [-8.01, 4.71, 42.53], [-8.01, 4.71, 40.71], [-9.88, 2.78, 40.5], [-8.01, 4.71, 38.14], [-9.88, 2.78, 37.94], [-9.88, 2.78, 36.11], [-9.88, 2.78, 34.28], [-8.01, 4.71, 34.08], [-9.88, 2.81, 31.7], [-8.01, 4.76, 31.64], [-0.45, 1.08, 29.92], [-0.04, 1.74, 28.32], [-9.87, 3.55, 27.33], [-4.26, 4.72, 51.05], [-6.14, 2.78, 50.75], [-6.14, 2.78, 48.93], [-6.14, 2.78, 47.11], [-4.27, 4.71, 46.92], [-6.14, 2.78, 44.57], [-4.27, 4.71, 44.36], [-4.27, 4.71, 42.53], [-4.27, 4.71, 40.71], [-6.14, 2.78, 40.5], [-4.27, 4.71, 38.14], [-6.14, 2.78, 37.94], [-6.14, 2.78, 36.11], [-6.14, 2.78, 34.28], [-4.27, 4.71, 34.08], [-6.15, 2.75, 31.66], [-4.31, 4.71, 31.59], [-8.27, 0.84, 29.41], [-8.23, 0.63, 27.54], [-5.97, 2.46, 27.63], [-0.52, 4.72, 51.05], [-2.4, 2.78, 50.75], [-2.4, 2.78, 48.93], [-2.4, 2.78, 47.11], [-0.53, 4.71, 46.92], [-2.4, 2.78, 44.57], [-0.53, 4.71, 44.36], [-0.53, 4.71, 42.53], [-0.53, 4.71, 40.71], [-2.4, 2.78, 40.5], [-0.53, 4.71, 38.14], [-2.4, 2.78, 37.94], [-2.4, 2.78, 36.11], [-2.4, 2.78, 34.28], [-0.53, 4.71, 34.08], [-2.38, 2.8, 31.72], [-0.54, 4.68, 31.63], [-3.8, 0.77, 29.3], [-3.49, 0.7, 27.44], [-1.93, 3.0, 27.45]], "largest_force_eV_per_A": 0.018}, "notes_on_the_results": {"warnings": ["The slab of Si₃N₄ carries a field, by which its levels are put 0.17 eV lower at the interface than in its middle. The values are less sure for that.", "Alone, the slab of Si₃N₄ has states deep in its gap, as a face that isn't fully reconstructed does. Its bare levels, the dipole and the work may therefore be far from a real surface's, and so may the line-up where the crystals hardly bond.", "Alone, the slab of Sr₂ZnN₂ has states deep in its gap, as a face that isn't fully reconstructed does. Its bare levels, the dipole and the work may therefore be far from a real surface's, and so may the line-up where the crystals hardly bond."]}, "run_times": ["structure search with the learned potential PET-MAD and D3 (288 atoms): 806 s on 16 vCPUs (Intel Xeon).", "r²SCAN+rVV10 potentials and edges of a bulk crystal in our DFT code, 2 runs (5 to 28 atoms): 4 to 8 s each on 16 vCPUs (AMD EPYC).", "HSE06 band edges of a bulk crystal in our DFT code, 2 runs (5 to 28 atoms): 6 to 12 s each on 16 vCPUs (AMD EPYC).", "r²SCAN+rVV10 relaxation of a slab in our DFT code, 3 runs (120 to 288 atoms): 100 to 806 s each on 16 vCPUs (AMD EPYC).", "r²SCAN+rVV10 single point of a slab in our DFT code, 3 runs (120 to 288 atoms): 78 to 533 s each on 16 vCPUs (AMD EPYC, Intel Xeon)."]}